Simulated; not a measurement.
{"formula": "Ti2Rh9Sn", "space_group": "P4/mmm", "property": "orbital make-up of the electronic states", "method": {"name": "r²SCAN, with Löwdin's projections of the states", "program": "our DFT code", "known_error": "In our tests on 61 crystals, our DFT code and VASP agreed within 0.05 eV on a centre and 1 point on a share nine times in ten, but another choice of orbitals often changes a share by 10 to 60% of itself, and typically moves a centre by 0.1 eV, or by 0.3 for an early metal's d and 0.7 for a metal's p."}, "notes": ["Our DFT code projects the states on free atoms' orbitals, made orthogonal by Löwdin's method, and our own script averages over energy, so counts and shares are approximate.", "A shell's centre is the mean energy of the middle 80% of its filled states, over all its element's atoms, and its marks are the means around their 10% and 90% points. Its count includes its share of the bonds, so a formally empty shell has one too.", "Energies are from the Fermi level, and states are counted down to −12 eV, or −17 for Ti 3d, Sn 5s and Sn 5p. A shell may have gaps between its marks, so its centre is a mean and needn't be a level. Weight in a distant band can pull a mark far out, and the centre too.", "Densities of states are of both spins, and are converged to about 5%, except beside narrow peaks and in dips. Those at the Fermi level are averaged over about 0.1 eV, so beside a steep edge they take in its tail.", "The rest of the states lies in shells that aren't named, such as most elements' outer s, or in no orbital, as between the atoms. Most metals' empty p shells aren't projected on, so their neighbours' counts and shares take in part of that weight.", "These states are calculated without spin–orbit coupling, which would split Sn 5p."], "structure": {"cell": {"a": 3.855, "c": 11.58}, "sites": [["Ti", "2g", 0, 0, 0.3329], ["Rh", "1c", 0.5, 0.5, 0], ["Rh", "2e", 0, 0.5, 0.5], ["Rh", "2h", 0.5, 0.5, 0.3375], ["Rh", "4i", 0, 0.5, 0.1755], ["Sn", "1a", 0, 0, 0]], "relaxed_in": "r²SCAN", "starting_structure": "a guess, made by putting other elements into another crystal's structure, and relaxing or resizing it with learned potentials"}, "values": {"filled_shells": {"Ti 3d": {"electrons_per_atom": 2.7, "centre_eV": -2.39, "lower_mark_eV": -4.8, "upper_mark_eV": -0.5}, "Rh 4d": {"electrons_per_atom": 8.3, "centre_eV": -2.74, "lower_mark_eV": -4.8, "upper_mark_eV": -0.7}, "Sn 5s": {"electrons_per_atom": 1.4, "centre_eV": -8.03, "lower_mark_eV": -9.8, "upper_mark_eV": -1.0}, "Sn 5p": {"electrons_per_atom": 2.5, "centre_eV": -4.39, "lower_mark_eV": -6.1, "upper_mark_eV": -1.4}}, "states_at_the_fermi_level_per_eV_per_atom": 0.78, "mean_states_per_eV_per_atom_in_ranges_from_the_fermi_level": {"−1.5 to 0 eV": 1.31, "−0.3 to 0 eV": 0.87, "0 to 0.3 eV": 0.67, "0 to 1.5 eV": 0.54}, "shares_at_the_fermi_level_percent": {"Rh 4d": 67, "Ti 3d": 13, "Sn 5p": 2, "Sn 5s": 1, "the rest": 16}, "states_at_the_fermi_level_per_eV_per_atom_of_its_element": {"Ti 3d": 0.62, "Rh 4d": 0.7, "Sn 5s": 0.085, "Sn 5p": 0.22}}, "ground_state": {"method": "r²SCAN", "program": "our DFT code", "energy_above_hull_meV_per_atom": 0, "magnetic_order": "none"}, "notes_on_the_results": {"notes": ["Within 1.5 eV of the Fermi level the density of states, per eV and atom and averaged over about 0.1 eV, is highest (1.94) at −1.05 eV. Within 1.5 eV of the Fermi level it is lowest (0.23) at +1.35 eV."]}, "run_times": {"this_property": ["Our DFT code, r²SCAN single point with density of states (12 atoms, 243 k-points, 1,734-point k-mesh for the density of states): 22 s on 16 vCPUs (AMD EPYC)."]}}